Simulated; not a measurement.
{"material": "P6₃/mmc C(0001) on F-43m TiPtGe(110)", "family": "metals on semiconductors and insulators", "design": {"substrate": "TiPtGe", "film": "C P6_3/mmc", "fit": 1}, "method": "One abrupt interface between two stoichiometric slabs in vacuum, at 0 K, with the film strained to the substrate. Indices are on the axes of each space group's standard setting. Each crystal was relaxed beforehand in r²SCAN+rVV10 in VASP. The learned potential PET-MAD ranked its faces and endings, and with D3 chose the arrangement, and but for magnetic metals and some other magnets set the film's thinning and inner displacements and each slab's far face, which DFT holds as they are. r²SCAN+rVV10 in our DFT code (PAW, 480 eV, dipole correction) relaxed up to 6 Å on each side of the interface, and the same atoms of each slab alone, for up to three pairs of endings. The values are those of the pair with the highest work of separation less the cost of its two cuts, which is the potential's less what the bare slabs gain in DFT. Band edges are those of the unstrained bulk crystals in HSE06, plus any spin–orbit shift from r²SCAN in VASP, lined up by the atoms' potentials in each slab's middle, and followed to the interface along any field there.", "check_against_measurements": {"summary": "The barriers were compared with published measurements on 249 pairs, whatever face was measured and with a pair's two barriers related by its measured gap, and were 0.45 eV off for electrons and 0.53 for holes (root mean square), with the largest misses on wide gaps. Their differences between two substrates under one metal beat predicting none, though for electrons only narrowly without the gaps of over 5 eV, but those between two metals on one substrate didn't: they were 0.44 eV off against 0.38, though 70% of those measured at 0.2 eV or more had the right sign. The works were compared with those of 62 pairs, mostly from liquid drops on ceramics or glass and then raised by 28% (the median by which the solid metals' calculated surface energies exceed their liquids' measured surface tensions), and were 0.76 J/m² too high on average, most of all on nitrides, SiC and diamond, and their differences were worse than predicting none (1.04 against 0.54 J/m²). The dipole is unchecked. Where two metals' barriers were calculated to differ by 0.65 eV or more, the measured difference was typically a third of that, so a ranking of metals is the calculation's, and may not hold in real contacts. The 25 electron barriers that were calculated at 0.6 eV or less, with 1.5 eV or more for holes, were 0.5 eV too low on average. About a fifth of the library was added after this comparison: most of its magnets, ordered alloys and semimetals, every crystal of over 24 atoms, and those with Pr, Nd or a noble gas. Eleven electron barriers with those metals, seven of them Cr's, were then 0.77 eV off, or 0.43 without Cr on BN, which was 2.2 eV too low. Three more were stopped unfinished.", "properties": {"electron barrier": {"bar": "missed, with an error in a change of substrate of 0.63 eV, against a bar of 0.40 and 1.31 for predicting no change", "least_change_taken_as_resolved": "0.65 eV"}, "hole barrier": {"bar": "missed, with an error in a change of substrate of 0.80 eV, against a bar of 0.40 and 1.71 for predicting no change", "least_change_taken_as_resolved": "0.8 eV"}}, "failed": {"a barrier's change between two metals on one substrate": "an error of 0.44 eV, against a bar of 0.40 and 0.38 for predicting no change", "work of separation": "an error in a change of 1.04 J/m², against a bar of 0.45 and 0.54 for predicting no change"}}, "known_limit": "Against measurements of liquid metals on crystals with a gap, this method's works of separation did worse than predicting no change. They are those of ideal, clean faces, and can be many times the measured ones, above all on diamond, SiC and nitrides. Our DFT code often warns that a k-mesh, which is shifted off Γ, lacks the crystal's symmetry. For 107 bulk crystals with that warning, the HSE06 gaps were within 0.1 eV of VASP's. Its effect on the slabs is untested.", "warnings": ["Nothing tests how far the two crystals would react in time, or whether this interface could be grown. Other faces, endings or oxygen contents can give very different values."], "caution": "Some of these results are doubtful; see the notes after them.", "substrate": {"formula": "TiPtGe", "space_group": "F-43m", "lattice_lengths_A": [5.937, 5.937, 5.937], "face": "(110)", "cells_in_the_ending": 1, "outer_planes_before_relaxing": "TiPtGe, TiPtGe at 2.1 Å", "on_the_relaxed_bare_face": "each element's outermost atom lies at a depth of 0.0 Å for Ge, 0.1 Å for Ti and 0.2 Å for Pt", "hse06_gap_eV": 1.5, "r2scan_rvv10_gap_without_spin_orbit_coupling_eV": 1.1, "spin_orbit_coupling_included": true, "bare_ionisation_energy_eV": 4.76, "bare_electron_affinity_eV": 3.26}, "film": {"formula": "C", "space_group": "P6_3/mmc", "lattice_lengths_A": [2.456, 2.456, 6.64], "face": "(0001)", "cells_in_the_ending": 1, "outer_planes_before_relaxing": "C₂, C₂ at 3.3 Å", "note": "The lattice lengths are the unstrained crystal's, and the bare levels the strained film's.", "bare_work_function_eV": 4.13}, "fit": "10 cells of C(0001) on 2 of TiPtGe(110), with [1-100] along [1-10], in 49.8 Å² and 146 atoms; the film is strained by −1.3% and −3.3% in the plane and −0.2% along its normal", "values": {"electron_barrier_eV": 1.11, "hole_barrier_eV": 0.39, "work_of_separation_J_per_m2": 0.54, "shortest_distance_across_A": 2.39, "interface_dipole_eV": -0.24}, "standard_errors": {"electron_barrier_eV": 0.22, "hole_barrier_eV": 0.22, "interface_dipole_eV": 0.22}, "definitions": {"electron_barrier_eV": "The substrate's conduction edge less the Fermi level.", "hole_barrier_eV": "The Fermi level less the substrate's valence edge.", "work_of_separation_J_per_m2": "The energy to part the interface into two relaxed slabs, with the film still strained.", "shortest_distance_across_A": "The shortest distance between an atom of the substrate and one of the film.", "interface_dipole_eV": "How far joining raises the film's levels against the substrate's, from where a common vacuum level puts them.", "standard_errors": "Rough allowances for tied endings, a field in a slab, charge in r²SCAN's bands or a semimetal's gap on the k-mesh. They aren't statistical, and leave out the method's own error."}, "search": ["the learned potential PET-MAD, with D3's dispersion, relaxed 32 placings, and has a work of separation of 0.51 J/m² for this one", "TiPtGe ends, before relaxing and in one cell of its face, in TiPtGe, TiPtGe at 2.1 Å", "C ends, before relaxing and in one cell of its face, in C₂, C₂ at 3.3 Å"], "other_endings": [], "bonding": "shortest distance across 2.39 Å (C–Ti, the film's atom first); contacts within 1.17 times their covalent radii and 0.7 Å of both atoms' shortest: C–Ti 8.0 per nm² at 2.39–2.73 Å", "structure": {"cell_A": [[4.198, 0.0, 0.0], [0.0, 11.874, 0.0], [0.0, 0.0, 48.0]], "symbols": "Ti Pt Ge Ti Pt Ge Ti Pt Ge Ti Pt Ge Ti Pt Ge Ti Pt Ge Ti Pt Ge Ti Pt Ge Ti Pt Ge Ti Pt Ge Ti Pt Ge Ti Pt Ge Ti Pt Ge Ti Pt Ge Ti Pt Ge Ti Pt Ge Ti Pt Ge Ti Pt Ge Ti Pt Ge Ti Pt Ge Ti Pt Ge Ti Pt Ge C C C C C C C C C C C C C C C C C C C C C C C C C C C C C C C C C C C C C C C C C C C C C C C C C C C C C C C C C C C C C C C C C C C C C C C C C C C C C C C C", "substrate_atoms": 66, "positions_from_the_learned_potential_A": [[0.0, 11.85, 6.65], [2.1, 4.44, 6.73], [0.0, 2.99, 6.56], [2.1, 2.96, 8.68], [4.2, 1.47, 8.72], [2.1, 0.02, 8.72], [0.0, 0.0, 10.8], [2.1, 4.46, 10.79], [0.0, 2.97, 10.8], [2.1, 2.97, 12.89], [0.0, 1.48, 12.89], [2.1, 0.0, 12.89], [0.0, 0.0, 14.98], [2.1, 4.45, 14.98], [0.0, 2.97, 14.98], [2.1, 2.97, 17.08], [0.0, 1.48, 17.08], [2.1, 0.0, 17.08], [0.0, 0.0, 19.18], [2.1, 4.45, 19.18], [0.0, 2.97, 19.18], [2.1, 2.97, 21.28], [0.0, 1.48, 21.28], [2.1, 0.0, 21.28], [0.0, 0.04, 23.43], [2.1, 4.41, 23.37], [0.0, 2.93, 23.41], [2.11, 2.97, 25.52], [0.0, 1.46, 25.62], [2.1, 0.02, 25.5], [0.01, 11.67, 27.67], [2.11, 4.62, 27.4], [0.01, 3.28, 27.42], [0.0, 5.91, 6.65], [2.1, 10.37, 6.73], [0.0, 8.92, 6.56], [2.1, 8.89, 8.68], [4.2, 7.41, 8.72], [2.1, 5.96, 8.72], [0.0, 5.94, 10.8], [2.1, 10.4, 10.79], [0.0, 8.91, 10.8], [2.1, 8.91, 12.89], [0.0, 7.42, 12.89], [2.1, 5.94, 12.89], [0.0, 5.94, 14.98], [2.1, 10.39, 14.98], [0.0, 8.91, 14.98], [2.1, 8.91, 17.08], [0.0, 7.42, 17.08], [2.1, 5.94, 17.08], [0.0, 5.94, 19.18], [2.1, 10.39, 19.18], [0.0, 8.91, 19.18], [2.1, 8.91, 21.28], [0.0, 7.42, 21.28], [2.1, 5.94, 21.28], [0.0, 5.9, 23.32], [2.1, 10.44, 23.38], [0.0, 8.95, 23.31], [2.1, 8.88, 25.4], [0.0, 7.43, 25.33], [2.1, 6.0, 25.35], [0.01, 6.1, 27.49], [2.11, 10.25, 27.42], [0.01, 8.77, 27.58], [2.54, 1.57, 41.44], [3.93, 1.57, 41.44], [2.59, 1.57, 37.9], [3.29, 2.76, 37.9], [2.43, 1.55, 33.74], [3.83, 1.55, 33.74], [2.81, 1.41, 30.06], [3.51, 2.58, 30.41], [2.54, 3.94, 41.44], [3.93, 3.94, 41.44], [2.59, 3.94, 37.9], [3.29, 5.13, 37.9], [2.43, 3.91, 34.23], [3.83, 3.91, 34.23], [2.81, 3.74, 30.75], [3.51, 4.92, 31.02], [0.44, 2.75, 41.44], [1.83, 2.75, 41.44], [0.49, 2.76, 37.9], [1.19, 3.94, 37.9], [0.34, 2.74, 33.95], [1.73, 2.74, 33.94], [0.72, 2.58, 30.41], [1.41, 3.74, 30.75], [2.54, 6.32, 41.44], [3.93, 6.32, 41.44], [2.59, 6.32, 37.9], [3.29, 7.51, 37.9], [2.44, 6.28, 34.63], [3.83, 6.28, 34.63], [2.81, 6.13, 31.19], [3.51, 7.34, 31.17], [0.44, 5.13, 41.44], [1.83, 5.13, 41.44], [0.49, 5.13, 37.9], [1.19, 6.32, 37.9], [0.34, 5.08, 34.49], [1.73, 5.08, 34.49], [0.71, 4.92, 31.02], [1.41, 6.13, 31.19], [2.54, 8.69, 41.44], [3.93, 8.69, 41.44], [2.59, 8.69, 37.9], [3.29, 9.88, 37.9], [2.43, 8.68, 34.43], [3.83, 8.68, 34.43], [2.81, 8.54, 30.98], [3.51, 9.71, 30.67], [0.44, 7.5, 41.44], [1.83, 7.5, 41.44], [0.49, 7.51, 37.9], [1.19, 8.69, 37.9], [0.34, 7.49, 34.61], [1.73, 7.49, 34.61], [0.71, 7.34, 31.17], [1.41, 8.54, 30.98], [2.54, 11.07, 41.44], [3.93, 11.07, 41.44], [2.59, 11.07, 37.9], [3.29, 0.38, 37.9], [2.43, 11.03, 33.88], [3.83, 11.03, 33.88], [2.81, 10.86, 30.26], [3.51, 0.18, 29.97], [0.44, 9.88, 41.44], [1.83, 9.88, 41.44], [0.49, 9.88, 37.9], [1.19, 11.07, 37.9], [0.34, 9.85, 34.16], [1.73, 9.85, 34.16], [0.71, 9.71, 30.67], [1.42, 10.86, 30.26], [0.44, 0.38, 41.44], [1.83, 0.38, 41.44], [0.49, 0.38, 37.9], [1.19, 1.57, 37.9], [0.34, 0.35, 33.71], [1.73, 0.34, 33.71], [0.72, 0.18, 29.97], [1.42, 1.41, 30.07]], "relaxed_positions_A": [[0.0, 11.85, 6.65], [2.1, 4.44, 6.73], [0.0, 2.99, 6.56], [2.1, 2.96, 8.68], [4.2, 1.47, 8.72], [2.1, 0.02, 8.72], [0.0, 0.0, 10.8], [2.1, 4.46, 10.79], [0.0, 2.97, 10.8], [2.1, 2.97, 12.89], [0.0, 1.48, 12.89], [2.1, 0.0, 12.89], [0.0, 0.0, 14.98], [2.1, 4.45, 14.98], [0.0, 2.97, 14.98], [2.1, 2.97, 17.08], [0.0, 1.48, 17.08], [2.1, 0.0, 17.08], [0.0, 0.0, 19.18], [2.1, 4.45, 19.18], [0.0, 2.97, 19.18], [2.1, 2.97, 21.28], [0.0, 1.48, 21.28], [2.1, 0.0, 21.28], [-0.0, 0.03, 23.43], [2.1, 4.41, 23.37], [-0.0, 2.93, 23.42], [2.1, 2.93, 25.53], [-0.0, 1.45, 25.63], [2.1, 0.0, 25.54], [0.0, 11.7, 27.71], [2.1, 4.64, 27.39], [-0.0, 3.33, 27.38], [0.0, 5.91, 6.65], [2.1, 10.37, 6.73], [0.0, 8.92, 6.56], [2.1, 8.89, 8.68], [4.2, 7.41, 8.72], [2.1, 5.96, 8.72], [0.0, 5.94, 10.8], [2.1, 10.4, 10.79], [0.0, 8.91, 10.8], [2.1, 8.91, 12.89], [0.0, 7.42, 12.89], [2.1, 5.94, 12.89], [0.0, 5.94, 14.98], [2.1, 10.39, 14.98], [0.0, 8.91, 14.98], [2.1, 8.91, 17.08], [0.0, 7.42, 17.08], [2.1, 5.94, 17.08], [0.0, 5.94, 19.18], [2.1, 10.39, 19.18], [0.0, 8.91, 19.18], [2.1, 8.91, 21.28], [0.0, 7.42, 21.28], [2.1, 5.94, 21.28], [-0.0, 5.9, 23.33], [2.1, 10.44, 23.38], [-0.0, 8.95, 23.34], [2.1, 8.92, 25.44], [-0.0, 7.42, 25.35], [2.1, 6.02, 25.36], [-0.0, 6.14, 27.52], [2.1, 10.3, 27.47], [0.0, 8.75, 27.57], [2.34, 1.53, 41.21], [3.74, 1.53, 41.2], [2.39, 1.54, 37.67], [3.1, 2.72, 37.67], [2.47, 1.53, 33.71], [3.87, 1.53, 33.71], [2.79, 1.63, 30.16], [3.5, 2.79, 30.54], [2.34, 3.91, 41.21], [3.74, 3.91, 41.2], [2.39, 3.91, 37.67], [3.1, 5.1, 37.67], [2.47, 3.88, 34.25], [3.87, 3.88, 34.25], [2.8, 3.95, 30.89], [3.5, 5.15, 31.12], [0.25, 2.72, 41.21], [1.64, 2.72, 41.2], [0.29, 2.72, 37.67], [1.0, 3.91, 37.67], [0.38, 2.71, 33.96], [1.77, 2.71, 33.96], [0.71, 2.79, 30.54], [1.4, 3.95, 30.88], [2.34, 6.28, 41.21], [3.74, 6.28, 41.2], [2.39, 6.29, 37.67], [3.1, 7.47, 37.67], [2.47, 6.27, 34.54], [3.87, 6.27, 34.54], [2.8, 6.36, 31.23], [3.49, 7.58, 31.15], [0.25, 5.09, 41.21], [1.64, 5.09, 41.2], [0.29, 5.1, 37.67], [1.0, 6.29, 37.67], [0.37, 5.07, 34.46], [1.77, 5.07, 34.46], [0.7, 5.15, 31.12], [1.4, 6.37, 31.22], [2.34, 8.66, 41.21], [3.74, 8.66, 41.2], [2.39, 8.66, 37.67], [3.1, 9.85, 37.67], [2.47, 8.66, 34.26], [3.87, 8.66, 34.27], [2.8, 8.77, 30.87], [3.5, 9.91, 30.46], [0.25, 7.47, 41.21], [1.64, 7.47, 41.2], [0.29, 7.47, 37.67], [1.0, 8.66, 37.67], [0.37, 7.47, 34.47], [1.77, 7.47, 34.47], [0.7, 7.58, 31.15], [1.4, 8.77, 30.87], [2.34, 11.03, 41.21], [3.74, 11.03, 41.2], [2.39, 11.04, 37.67], [3.1, 0.35, 37.67], [2.48, 11.0, 33.72], [3.87, 11.0, 33.72], [2.81, 11.06, 29.97], [3.5, 0.43, 29.92], [0.25, 9.84, 41.21], [1.64, 9.84, 41.2], [0.29, 9.85, 37.67], [1.0, 11.03, 37.67], [0.37, 9.82, 33.98], [1.77, 9.83, 33.98], [0.69, 9.91, 30.46], [1.39, 11.05, 29.97], [0.25, 0.34, 41.21], [1.64, 0.35, 41.2], [0.29, 0.35, 37.67], [1.0, 1.54, 37.67], [0.38, 0.33, 33.61], [1.77, 0.33, 33.61], [0.7, 0.43, 29.92], [1.41, 1.63, 30.17]], "largest_force_eV_per_A": 0.196}, "notes_on_the_results": {"warnings": ["Alone, the slab of TiPtGe has states deep in its gap, as a face that isn't fully reconstructed does. Its bare levels, the dipole and the work may therefore be far from a real surface's, and so may the line-up where the crystals hardly bond.", "C has few states at its Fermi level, which its faces, strain or doping can therefore move, and it's calculated without spin–orbit coupling. On this k-mesh its slab shows a gap of 0.45 eV, within which that level is unsure, and the standard errors allow half of it."]}, "run_times": ["structure search with the learned potential PET-MAD and D3 (146 atoms): 677 s on 16 vCPUs (AMD EPYC).", "r²SCAN+rVV10 potentials and edges of a bulk crystal in our DFT code (3 atoms): 5 s on 16 vCPUs (AMD EPYC).", "HSE06 band edges of a bulk crystal in our DFT code (3 atoms): 8 s on 16 vCPUs (AMD EPYC).", "r²SCAN+rVV10 relaxation of a slab in our DFT code, 3 runs (66 to 146 atoms): 69 to 1,184 s each on 16 vCPUs (AMD EPYC, Intel Xeon).", "r²SCAN+rVV10 single point of a slab in our DFT code, 2 runs (66 to 146 atoms): 129 to 785 s each on 60 vCPUs (AMD EPYC, Intel Xeon).", "r²SCAN+rVV10 single point of a slab in our DFT code (80 atoms): 153 s on 16 vCPUs (Intel Xeon)."]}